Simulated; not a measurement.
{"property": "local vibrational modes of a defect", "host": "β-Si₃N₄", "formula": "Si3N4", "defect": "C on a site of N paired with C on a site of Si", "symbol": "C_N–C_Si", "charge": "+2", "space_group_of_the_host": "P6_3/m", "series": ["Local modes of C on a site of N paired with another defect, in β-Si₃N₄", "Local modes of C_N–C_Si in β-Si₃N₄, by charge", "Local modes of C_N–C_Si(+2) across hosts"], "method": "Every value is calculated by DFT, and not measured, in the plane-wave PAW program VASP 6.6.1, and is in the meta-GGA r²SCAN unless it's under another method's name. The cell has 84 sites, on the lattice of r²SCAN in our DFT code, with one mean-value k-point, a cutoff of 500 eV and the PAW files C_GW_new, N_GW_new and Si. Its charge has a uniform background, and its forces no correction for that. Each run began with a rough one in PBEsol, from neutral atoms, whose mismatch in charge can set off a BRMIX warning there. The form and spin that it starts from were the lowest at this charge in HSE06, in a search of many sites, shapes and spins in our DFT code, on an earlier build, in which this charge is stable for some Fermi levels. That leaves out states whose carrier spreads into the host's bands. Such a search misses a lower form in about 4% of cases. r²SCAN relaxed that start, and moved each light atom (C#2 and C#1) by ±0.02 Å along three axes. The other force constants began as the perfect supercell's in r²SCAN, with guessed springs for new bonds. Those that a local mode needs were then calculated, by further moves along it, until at least 95% of it lay along calculated moves. That analysis is by our own code. To compare methods, the screened hybrid HSE06 and the GGAs PBEsol and RPBE were each set to relax the defect in that cell, and to move it there along the highest of those modes, up to three (only the highest of a degenerate set), allowing for a small change in their shape. All keep that one lattice. Each method's own would change its values. There is no dispersion term, spin–orbit coupling, temperature or zero-point expansion of the lattice.", "lab_check": "For modes of heavier atoms, r²SCAN passed a check against 45 measured lines in semiconductors, with none in an oxide. It found no mode for one. Its harmonic values of the rest were 2.0% off on average and 9% at worst, and its changes between defects in one host were 8% off, with the right sign in 269 of the 270 that were over 3%. HSE06 was about 2% off, and PBEsol and RPBE 3 to 4% too low. Over both H and heavier atoms, 45 isotope shifts were 4.6% off. Most of the measured lines were read in abstracts, reviews and tables, and no mode in a gap of the host's bands was among them.", "known_error": "In 95 defects in oxides, nitrides and other crystals with wide gaps, a cell of about twice this size changed local modes by 0.5% on average and 2.6% at most, but for one that relaxed otherwise. A 2×2×2 k-mesh changed those of about 120 defects by 0.2% on average and 3% at most. Harder PAW files at 950 eV changed 115 defects' modes by 0.5% on average and 7% at most. Moving every atom changed three defects' by at most 0.2%. A mode near a band's edge can count as local in one cell and not in another, and one can be missed if it's weakly localised, above all in a gap, or if it lies mostly on a displaced neighbour. Under 1,000 cm⁻¹ HSE06's values, which come from its forces, are now and then rough. ", "definitions": "A local mode here lies outside the perfect crystal's phonon bands (over 1% above their top, or in a gap and 2.5% clear of them), and has at least 30% of its kinetic energy on the light atoms and their neighbours. The defect's other atoms may have modes of their own, which are given apart, and only where they were calculated and lie over 2% above the bands. The point group is that of the atoms within about 3 Å of the defect, to 0.05 Å. Modes that it makes degenerate are given as one, at their mean, since the cell's shape and its k-points can split them, and can lower the point group too. Wavenumbers are harmonic unless they're called anharmonic, and are for each element's commonest isotope. Whether a mode shows in infrared absorption or Raman scattering isn't calculated. A light atom's force constants and own wavenumbers are with every other atom held, along its three principal axes, and aren't lines of a spectrum. Its quartiles are those of the wavenumbers among which its kinetic energy along that axis is shared once all atoms move. Inside the host's bands these are rough, since they rest mostly on the perfect crystal's force constants, and are no sharp lines. A small v is a vacancy.", "notes": ["In the search this charge was not stable in r²SCAN, so it may not occur in equilibrium."], "structure_in_r²SCAN": {"shape": "One C lies between the sites, with 1 N at 1.45 Å, 1 C at 1.47 Å and 1 Si at 1.95 Å. One C lies 0.42 Å from a 4-fold site of Si, with 2 N at 1.37 Å and 1 C at 1.47 Å. A 3-fold site of N is empty, 1.29 Å from the C and 1.91 Å from the C. Those two atoms are 1.47 Å apart.", "point_group": "C1, but within 0.15 Å of Cs", "atoms_Å": {"C#1": "0.000 0.000 0.000", "C#2": "-1.286 -0.712 0.003", "N#3": "-1.754 -1.093 1.235", "N#4": "-1.753 -1.084 -1.233", "N#5": "0.896 -1.137 0.005", "Si#6": "1.024 1.663 -0.010", "Si#7": "-2.660 2.567 0.007"}, "largest_force_left_eV/Å": 0.006}, "electrons_in_r²SCAN": {"net_spin_μB": 1, "moments_in_the_atoms'_spheres_μB": {"C#1": 0.51}, "least_gap_within_one_spin_at_the_k_point_eV": 2.84, "energies_of_other_net_spins_above_it_unrelaxed_eV": {"3 μB": 3.37}}, "top_of_the_host's_phonon_bands_in_r²SCAN": "1121 cm⁻¹, from the force constants of a perfect cell of 168 sites. Those lack the long-range field of the longest longitudinal optical waves, which may lie higher, or in a gap. Without that field a gap among the optical bands can also close, and a mode in it then isn't listed.", "local_modes": [{"r²SCAN_wavenumber_cm⁻¹": 1341, "degeneracy": 1, "lies": "20% above the host's phonon bands", "motion": "It's shared by C#1 and C#2.", "shares_of_its_kinetic_energy": {"C#2": 0.61, "C#1": 0.21, "N#3": 0.08, "N#4": 0.07}, "moves_for_a_longest_of_1": {"C#1": "0.52 0.29 0.00", "C#2": "-0.81 -0.59 0.01", "N#3": "0.23 0.18 -0.17", "N#4": "0.22 0.17 0.16", "N#5": "-0.05 0.03 0.00"}, "changes_of_bonds_with_those_moves": {"C#2–N#3": -0.73, "C#2–N#4": -0.69, "C#1–C#2": 1.58, "C#1–N#5": -0.15, "C#1–Si#6": -0.53}, "direction_of_C#2's_move": "89° from the c axis", "isotopes_in_r²SCAN": [{"change": "¹³C in place of ¹²C at C#2 and C#1", "wavenumber_cm⁻¹": 1299, "shift_cm⁻¹": -42.8}], "by_method_cm⁻¹": {"r²SCAN": 1341, "HSE06": 1371, "PBEsol": 1334, "RPBE": 1332}, "methods'_range_as_%_of_their_mean": 2.9}, {"r²SCAN_wavenumber_cm⁻¹": 1286, "degeneracy": 1, "lies": "15% above the host's phonon bands", "shares_of_its_kinetic_energy": {"C#2": 0.61, "N#4": 0.16, "N#3": 0.15}, "moves_for_a_longest_of_1": {"C#2": "0.01 0.00 1.00", "N#3": "0.15 0.11 -0.42", "N#4": "-0.16 -0.12 -0.43"}, "changes_of_bonds_with_those_moves": {"C#2–N#3": -1.36, "C#2–N#4": 1.38}, "direction_of_C#2's_move": "0° from the c axis", "isotopes_in_r²SCAN": [{"change": "¹³C in place of ¹²C at C#2 and C#1", "wavenumber_cm⁻¹": 1256, "shift_cm⁻¹": -30.2}], "by_method_cm⁻¹": {"r²SCAN": 1286, "HSE06": 1325, "PBEsol": 1304, "RPBE": 1289}, "methods'_range_as_%_of_their_mean": 3.0}, {"r²SCAN_wavenumber_cm⁻¹": 766, "degeneracy": 1, "lies": "in the gap between the host's phonon bands, from 735 to 854 cm⁻¹, but so near them that the longest longitudinal optical waves, which the cell lacks, may reach it", "motion": "It's shared by C#1 and C#2.", "shares_of_its_kinetic_energy": {"C#2": 0.54, "C#1": 0.14, "N#5": 0.07, "N#4": 0.07, "N#3": 0.06}, "moves_for_a_longest_of_1": {"C#1": "0.20 -0.47 0.01", "C#2": "-0.67 0.74 0.00", "N#3": "0.11 -0.29 -0.08", "N#4": "0.11 -0.29 0.08", "N#5": "0.30 -0.13 0.00", "Si#6": "0.03 0.09 0.00"}, "changes_of_bonds_with_those_moves": {"C#1–C#2": 0.17, "C#1–N#5": -0.2, "C#1–Si#6": 0.38}, "direction_of_C#2's_move": "90° from the c axis", "isotopes_in_r²SCAN": [{"change": "¹³C in place of ¹²C at C#2 and C#1", "no_value": "It then mixes with other modes, or no longer counts as local."}], "by_method_cm⁻¹": {"r²SCAN": 766, "HSE06": 784, "PBEsol": 740, "RPBE": 736}, "methods'_range_as_%_of_their_mean": 6.4}], "light_atoms_in_r²SCAN": [{"atom": "C#2", "neighbours_Å": {"N#3": 1.372, "N#4": 1.372, "C#1": 1.47}, "principal_axes": [{"axis": "0.82 0.57 -0.02", "force_constant_eV/Å²": 54.9, "own_wavenumber_cm⁻¹": 1115, "quartiles_cm⁻¹": [650, 1340, 1340]}, {"axis": "-0.02 -0.01 -1.00", "force_constant_eV/Å²": 50.6, "own_wavenumber_cm⁻¹": 1071, "quartiles_cm⁻¹": [580, 1290, 1290]}, {"axis": "0.57 -0.82 0.00", "force_constant_eV/Å²": 19.6, "own_wavenumber_cm⁻¹": 667, "quartiles_cm⁻¹": [540, 770, 770]}]}, {"atom": "C#1", "neighbours_Å": {"N#5": 1.448, "C#2": 1.47, "Si#6": 1.953}, "principal_axes": [{"axis": "-0.89 -0.46 0.00", "force_constant_eV/Å²": 43.0, "own_wavenumber_cm⁻¹": 987, "quartiles_cm⁻¹": [670, 1060, 1090]}, {"axis": "-0.46 0.89 -0.01", "force_constant_eV/Å²": 28.8, "own_wavenumber_cm⁻¹": 808, "quartiles_cm⁻¹": [480, 770, 1110]}, {"axis": "0.00 0.01 1.00", "force_constant_eV/Å²": 10.6, "own_wavenumber_cm⁻¹": 489, "quartiles_cm⁻¹": [370, 470, 520]}]}], "bonds_by_method_Å": {"mean from C#2 to N#3 and N#4": {"r²SCAN": 1.372, "HSE06": 1.365, "PBEsol": 1.371, "RPBE": 1.375}, "C#1–N#5": {"r²SCAN": 1.448, "HSE06": 1.437, "PBEsol": 1.434, "RPBE": 1.446}}, "host_crystal": {"primitive_cell_Å": ["0.0000 0.0000 -2.9061", "3.8027 -6.5865 0.0000", "-7.6055 0.0000 0.0000"], "supercell_matrices": {"84 sites": [[2, 1, 0], [2, -1, -1], [-2, 0, -1]]}}, "run_times": ["r²SCAN relaxation, force constants and local modes, in VASP, in the small cell (84 atoms): 6,268 s on 16 vCPUs (AMD EPYC).", "HSE06 relaxation and displacements, in VASP, in the small cell (84 atoms): 2,389 s on 32 vCPUs (AMD EPYC).", "PBEsol relaxation and displacements, in VASP, in the small cell (84 atoms): 925 s on 16 vCPUs (AMD EPYC).", "RPBE relaxation and displacements, in VASP, in the small cell (84 atoms): 869 s on 16 vCPUs (Intel Xeon).", "r²SCAN single point at another spin, in VASP, in the small cell (84 atoms): 196 s on 16 vCPUs (AMD EPYC)."]}